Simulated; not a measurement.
{"material": "P6₃/mmc Re(0001) on P4₂/mnm ZnF₂(101)", "family": "metals on semiconductors and insulators", "design": {"substrate": "ZnF2", "film": "Re", "fit": 1}, "method": "One abrupt interface between two stoichiometric slabs in vacuum, at 0 K, with the film strained to the substrate. Indices are on the axes of each space group's standard setting. Each crystal was relaxed beforehand in r²SCAN+rVV10 in VASP. The learned potential PET-MAD ranked its faces and endings, and with D3 chose the arrangement, and but for magnetic metals and some other magnets set the film's thinning and inner displacements and each slab's far face, which DFT holds as they are. r²SCAN+rVV10 in our DFT code (PAW, 480 eV, dipole correction) relaxed up to 6 Å on each side of the interface, and the same atoms of each slab alone, for up to three pairs of endings. The values are those of the pair with the highest work of separation less the cost of its two cuts, which is the potential's less what the bare slabs gain in DFT. Band edges are those of the unstrained bulk crystals in HSE06, plus any spin–orbit shift from r²SCAN in VASP, lined up by the atoms' potentials in each slab's middle, and followed to the interface along any field there.", "check_against_measurements": {"summary": "The barriers were compared with published measurements on 249 pairs, whatever face was measured and with a pair's two barriers related by its measured gap, and were 0.45 eV off for electrons and 0.53 for holes (root mean square), with the largest misses on wide gaps. Their differences between two substrates under one metal beat predicting none, though for electrons only narrowly without the gaps of over 5 eV, but those between two metals on one substrate didn't: they were 0.44 eV off against 0.38, though 70% of those measured at 0.2 eV or more had the right sign. The works were compared with those of 62 pairs, mostly from liquid drops on ceramics or glass and then raised by 28% (the median by which the solid metals' calculated surface energies exceed their liquids' measured surface tensions), and were 0.76 J/m² too high on average, most of all on nitrides, SiC and diamond, and their differences were worse than predicting none (1.04 against 0.54 J/m²). The dipole is unchecked. Where two metals' barriers were calculated to differ by 0.65 eV or more, the measured difference was typically a third of that, so a ranking of metals is the calculation's, and may not hold in real contacts. The 25 electron barriers that were calculated at 0.6 eV or less, with 1.5 eV or more for holes, were 0.5 eV too low on average. About a fifth of the library was added after this comparison: most of its magnets, ordered alloys and semimetals, every crystal of over 24 atoms, and those with Pr, Nd or a noble gas. Eleven electron barriers with those metals, seven of them Cr's, were then 0.77 eV off, or 0.43 without Cr on BN, which was 2.2 eV too low. Three more were stopped unfinished.", "properties": {"electron barrier": {"bar": "missed, with an error in a change of substrate of 0.63 eV, against a bar of 0.40 and 1.31 for predicting no change", "least_change_taken_as_resolved": "0.65 eV"}, "hole barrier": {"bar": "missed, with an error in a change of substrate of 0.80 eV, against a bar of 0.40 and 1.71 for predicting no change", "least_change_taken_as_resolved": "0.8 eV"}}, "failed": {"a barrier's change between two metals on one substrate": "an error of 0.44 eV, against a bar of 0.40 and 0.38 for predicting no change", "work of separation": "an error in a change of 1.04 J/m², against a bar of 0.45 and 0.54 for predicting no change"}}, "known_limit": "Against measurements of liquid metals on crystals with a gap, this method's works of separation did worse than predicting no change. They are those of ideal, clean faces, and can be many times the measured ones, above all on diamond, SiC and nitrides.", "warnings": ["Nothing tests how far the two crystals would react in time, or whether this interface could be grown. Other faces, endings or oxygen contents can give very different values."], "substrate": {"formula": "ZnF2", "space_group": "P4_2/mnm", "lattice_lengths_A": [4.683, 4.683, 3.132], "face": "(101)", "cells_in_the_ending": 1, "outer_planes_before_relaxing": "F₂, Zn₂ at 0.8 Å, F₂ at 1.6 Å, F₂ at 2.6 Å", "on_the_relaxed_bare_face": "each element's outermost atom lies at a depth of 0.0 Å for F and 0.8 Å for Zn", "hse06_gap_eV": 6.15, "r2scan_rvv10_gap_without_spin_orbit_coupling_eV": 4.2, "spin_orbit_coupling_included": true, "bare_ionisation_energy_eV": 9.84, "bare_electron_affinity_eV": 3.69}, "film": {"formula": "Re", "space_group": "P6_3/mmc", "lattice_lengths_A": [2.751, 2.751, 4.448], "face": "(0001)", "cells_in_the_ending": 1, "outer_planes_before_relaxing": "Re, Re at 2.2 Å", "note": "The lattice lengths are the unstrained crystal's, and the bare levels the strained film's.", "bare_work_function_eV": 5.04}, "fit": "4 cells of Re(0001) on 1 of ZnF₂(101), with [1-100] along [010], in 26.4 Å² and 66 atoms; the film is strained by +2.4% and −1.7% in the plane and −0.2% along its normal", "values": {"electron_barrier_eV": 1.91, "hole_barrier_eV": 4.24, "work_of_separation_J_per_m2": 1.2, "shortest_distance_across_A": 2.18, "interface_dipole_eV": -0.56}, "standard_errors": {}, "definitions": {"electron_barrier_eV": "The substrate's conduction edge less the Fermi level.", "hole_barrier_eV": "The Fermi level less the substrate's valence edge.", "work_of_separation_J_per_m2": "The energy to part the interface into two relaxed slabs, with the film still strained.", "shortest_distance_across_A": "The shortest distance between an atom of the substrate and one of the film.", "interface_dipole_eV": "How far joining raises the film's levels against the substrate's, from where a common vacuum level puts them."}, "search": ["the learned potential PET-MAD, with D3's dispersion, relaxed 32 placings, and has a work of separation of 1.48 J/m² for this one", "ZnF₂ ends, before relaxing and in one cell of its face, in F₂, Zn₂ at 0.8 Å, F₂ at 1.6 Å, F₂ at 2.6 Å", "Re ends, before relaxing and in one cell of its face, in Re, Re at 2.2 Å"], "other_endings": [], "bonding": "shortest distance across 2.18 Å (Re–F, the film's atom first); contacts within 1.17 times their covalent radii and 0.7 Å of both atoms' shortest: Re–F 7.6 per nm² at 2.18–2.20 Å, Re–Zn 7.6 per nm² at 2.92–3.01 Å", "structure": {"cell_A": [[4.683, 0.0, 0.0], [0.0, 5.634, 0.0], [0.0, 0.0, 43.2]], "symbols": "F F Zn Zn F F F F Zn Zn F F F F Zn Zn F F F F Zn Zn F F F F Zn Zn F F F F Zn Zn F F F F Zn Zn F F Re Re Re Re Re Re Re Re Re Re Re Re Re Re Re Re Re Re Re Re Re Re Re Re", "substrate_atoms": 42, "positions_from_the_learned_potential_A": [[1.4, 3.61, 6.63], [0.94, 0.8, 6.63], [0.14, 4.87, 7.42], [2.2, 2.05, 7.42], [3.27, 0.37, 8.09], [3.75, 3.18, 8.09], [1.42, 1.88, 9.26], [0.92, 4.7, 9.26], [4.65, 3.05, 9.96], [2.38, 0.24, 9.96], [3.26, 4.24, 10.75], [3.77, 1.42, 10.75], [1.42, 0.15, 11.78], [0.92, 2.97, 11.78], [0.0, 1.33, 12.57], [2.34, 4.15, 12.57], [3.26, 2.51, 13.36], [3.76, 5.33, 13.36], [1.42, 4.04, 14.39], [0.92, 1.23, 14.39], [0.0, 5.22, 15.17], [2.34, 2.41, 15.17], [3.26, 0.77, 15.96], [3.76, 3.59, 15.96], [1.42, 2.3, 16.99], [0.92, 5.12, 16.99], [0.0, 3.48, 17.78], [2.34, 0.67, 17.78], [3.26, 4.66, 18.57], [3.76, 1.84, 18.57], [1.48, 0.59, 19.66], [0.86, 3.4, 19.66], [4.64, 1.71, 20.35], [2.38, 4.53, 20.35], [3.13, 2.82, 21.15], [3.89, 0.0, 21.17], [1.55, 4.58, 22.26], [0.79, 1.75, 22.26], [0.11, 0.01, 23.02], [2.23, 2.83, 22.99], [3.13, 1.04, 23.48], [3.9, 3.82, 23.48], [1.95, 0.93, 36.57], [1.19, 2.34, 34.46], [1.95, 0.92, 32.2], [1.19, 2.33, 30.0], [1.97, 0.93, 27.74], [1.17, 2.31, 25.67], [1.95, 3.74, 36.57], [1.19, 5.15, 34.46], [1.95, 3.74, 32.2], [1.18, 5.15, 30.0], [1.96, 3.74, 27.77], [1.2, 5.14, 25.67], [4.29, 2.34, 36.57], [3.53, 3.74, 34.46], [4.3, 2.33, 32.2], [3.53, 3.75, 30.0], [4.28, 2.34, 27.71], [3.54, 3.77, 25.59], [4.29, 5.15, 36.57], [3.53, 0.93, 34.46], [4.3, 5.15, 32.2], [3.53, 0.93, 30.0], [4.28, 5.15, 27.7], [3.54, 0.96, 25.58]], "relaxed_positions_A": [[1.4, 3.61, 6.63], [0.94, 0.8, 6.63], [0.14, 4.87, 7.42], [2.2, 2.05, 7.42], [3.27, 0.37, 8.09], [3.75, 3.18, 8.09], [1.42, 1.88, 9.26], [0.92, 4.7, 9.26], [4.65, 3.05, 9.96], [2.38, 0.24, 9.96], [3.26, 4.24, 10.75], [3.77, 1.42, 10.75], [1.42, 0.15, 11.78], [0.92, 2.97, 11.78], [0.0, 1.33, 12.57], [2.34, 4.15, 12.57], [3.26, 2.51, 13.36], [3.76, 5.33, 13.36], [1.42, 4.04, 14.39], [0.92, 1.23, 14.39], [0.0, 5.22, 15.17], [2.34, 2.41, 15.17], [3.26, 0.77, 15.96], [3.76, 3.59, 15.96], [1.42, 2.3, 16.99], [0.92, 5.12, 16.99], [0.0, 3.48, 17.78], [2.34, 0.67, 17.78], [3.26, 4.66, 18.57], [3.76, 1.84, 18.57], [1.46, 0.59, 19.61], [0.88, 3.4, 19.62], [4.66, 1.74, 20.38], [2.38, 4.54, 20.37], [3.15, 2.84, 21.15], [3.89, 0.01, 21.1], [1.56, 4.56, 22.23], [0.85, 1.74, 22.23], [0.09, -0.0, 22.95], [2.24, 2.84, 23.08], [3.2, 1.06, 23.48], [3.94, 3.85, 23.48], [1.86, 0.95, 36.61], [1.11, 2.36, 34.5], [1.87, 0.95, 32.24], [1.13, 2.36, 30.09], [1.91, 0.94, 27.78], [1.12, 2.33, 25.72], [1.86, 3.77, 36.61], [1.11, 5.18, 34.5], [1.87, 3.76, 32.24], [1.13, 5.17, 30.08], [1.91, 3.75, 27.79], [1.15, 5.18, 25.73], [4.2, 2.36, 36.61], [3.45, 3.77, 34.5], [4.21, 2.36, 32.24], [3.48, 3.77, 30.08], [4.22, 2.36, 27.77], [3.49, 3.77, 25.63], [4.2, 5.18, 36.61], [3.45, 0.95, 34.5], [4.21, 5.17, 32.24], [3.48, 0.95, 30.08], [4.23, 5.17, 27.77], [3.48, 0.96, 25.64]], "largest_force_eV_per_A": 0.068}, "run_times": ["structure search with the learned potential PET-MAD and D3 (66 atoms): 126 s on 16 vCPUs (AMD EPYC).", "r²SCAN+rVV10 potentials and edges of a bulk crystal in our DFT code (6 atoms): 5 s on 16 vCPUs (AMD EPYC).", "HSE06 band edges of a bulk crystal in our DFT code (6 atoms): 7 s on 16 vCPUs (AMD EPYC).", "r²SCAN+rVV10 relaxation of a slab in our DFT code, 3 runs (24 to 66 atoms): 40 to 485 s each on 16 vCPUs (Intel Xeon).", "r²SCAN+rVV10 single point of a slab in our DFT code, 3 runs (24 to 66 atoms): 27 to 426 s each on 16 vCPUs (AMD EPYC, Intel Xeon)."]}